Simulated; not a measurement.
{"series": "The size of Co on a site of Hf in crystals with a gap, at the charge -2", "what_changes": "the host", "about": "These values are gathered from the members' own records, and the series may have further members that aren't given here. A pair of members is compared in the methods that have both. The methods disagree on it if two put it in opposite orders, each by more than any stated margin, and it's otherwise too close to tell if one is within that margin. Signs are counted likewise. A percentage is null where the mean size is within the margin. Agreement between methods doesn't show that they're right.", "quantities": [{"quantity": "the relaxation volume with the Fermi level tied to the valence band's edge, in Å³", "methods_and_checks": ["Plane-wave PAW DFT, from supercells' stresses, with each method on its own lattice. Against measurements, and as a share of their mean size, HSE06 missed the volumes of 12 dopants in Si, Ge, GaAs and diamond by 20% on average, the pressure shifts of 16 levels in Si, Ge, GaAs and InP by 19%, and the traceless dipoles of 6 defects in Si and diamond by 26%, with every clear sign right. Most of those levels' shifts are largely the band's own. No other host was checked, and so no oxide or nitride."], "members": [{"member": "monoclinic HfO2", "HSE06": 2.1, "DD-r²SCAN": 3.6, "r²SCAN": 2.9}, {"member": "polar Hf0.5Zr0.5O2 with its cations ordered", "HSE06": 2.7, "DD-r²SCAN": 2.7, "r²SCAN": 2.4}, {"member": "zircon-type HfSiO4", "HSE06": 3.3, "DD-r²SCAN": 2.9, "r²SCAN": 2.8}], "agreement": {"margin": 0.7, "all methods": {"on_each_member's_sign": {"agree": 3, "disagree": 0}, "on_each_pair's_order": {"agree": 0, "disagree": 0, "too_close_to_tell": 3}}, "DD-r²SCAN against HSE06": {"on_each_member's_sign": {"agree": 3, "disagree": 0}, "on_each_pair's_order": {"agree": 0, "disagree": 0, "too_close_to_tell": 3}, "mean_difference": 0.367, "mean_absolute_difference_as_percent_of_the_mean_size": 23.5, "mean_absolute_difference_in_changes_between_members_as_percent_of_their_mean_size": 158.3}, "r²SCAN against HSE06": {"on_each_member's_sign": {"agree": 3, "disagree": 0}, "on_each_pair's_order": {"agree": 0, "disagree": 0, "too_close_to_tell": 3}, "mean_difference": 0.0, "mean_absolute_difference_as_percent_of_the_mean_size": 19.8, "mean_absolute_difference_in_changes_between_members_as_percent_of_their_mean_size": 108.3}}}]}